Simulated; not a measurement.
{"formula": "AlTe", "space_group": "R-3m", "property": "orbital make-up of the electronic states", "method": {"name": "r²SCAN+rVV10, with Löwdin's projections of the states", "program": "our DFT code", "known_error": "In our tests on 61 crystals, our DFT code and VASP agreed within 0.05 eV on a centre and 1 point on a share nine times in ten, but another choice of orbitals often changes a share by 10 to 60% of itself, and typically moves a centre by 0.1 eV, or by 0.3 for an early metal's d and 0.7 for a metal's p."}, "notes": ["Our DFT code projects the states on free atoms' orbitals, made orthogonal by Löwdin's method, and our own script averages over energy, so counts and shares are approximate.", "A shell's centre is the mean energy of the middle 80% of its filled states, over all its element's atoms, and its marks are the means around their 10% and 90% points. Its count includes its share of the bonds, so a formally empty shell has one too.", "Energies are from the valence-band top, and states are counted down to −17 eV. A shell may have gaps between its marks, so its centre is a mean and needn't be a level. Weight in a distant band can pull a mark far out, and the centre too.", "The shares of the highest filled and the lowest empty state are means over any states that are degenerate with them. Those within 0.3 eV can differ, since a flatter band nearby can outweigh that state.", "The rest of the states lies in shells that aren't named, such as most elements' outer s, or in no orbital, as between the atoms.", "These states are calculated without spin–orbit coupling, which would split Te 5p.", "The remaining notes are on the crystal's structure and ground state.", "The gap in r²SCAN+rVV10 is typically 20 to 30% too narrow, by our tests."], "values": {"filled_shells": {"Al 3p": {"electrons_per_atom": 1.9, "centre_eV": null, "lower_mark_eV": null, "upper_mark_eV": -1.5}, "Te 5s": {"electrons_per_atom": 1.7, "centre_eV": -11.64, "lower_mark_eV": -12.4, "upper_mark_eV": -7.3}, "Te 5p": {"electrons_per_atom": 4.3, "centre_eV": -3.14, "lower_mark_eV": -5.8, "upper_mark_eV": -1.5}}, "shares_within_0.3_eV_of_the_valence_band_top_percent": {"Te 5p": 66, "Al 3p": 23, "Te 5s": 1, "the rest": 9}, "shares_within_0.3_eV_of_the_conduction_band_bottom_percent": {"Al 3p": 51, "Te 5p": 23, "Te 5s": 9, "the rest": 16}, "shares_of_the_highest_filled_state_percent": {"Te 5p": 70, "Al 3p": 21, "Te 5s": 1, "the rest": 9}, "shares_of_the_lowest_empty_state_percent": {"Al 3p": 58, "Te 5p": 22, "Te 5s": 11, "the rest": 9}}, "structure": {"cell": {"a": 4.095, "c": 25.916}, "sites": [["Al", "6c", 0, 0, 0.0492], ["Te", "6c", 0, 0, 0.2356]], "relaxed_in": "r²SCAN+rVV10", "starting_structure": "a guess, made by putting other elements into a known structure and scaling its cell"}, "ground_state": {"method": "r²SCAN+rVV10", "program": "our DFT code", "energy_above_hull_meV_per_atom": 4, "magnetic_order": "none"}, "notes_on_the_results": {"notes": ["Part of Al 3p lies far down, among the s bands, which pull its lower mark down to −11.8 eV, and can pull its centre too, which comes out at −4.25 eV, so neither is given as a value."]}, "run_times": {"this_property": ["Our DFT code, r²SCAN+rVV10 single point with density of states (4 atoms, 7×7×7 k-mesh, 16×16×16 k-mesh for the density of states): 14 s on 16 vCPUs (Intel Xeon)."]}}